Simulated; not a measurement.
{"formula": "Zr2NiRh", "space_group": "Amm2", "property": "orbital make-up of the electronic states", "method": {"name": "r²SCAN, with Löwdin's projections of the states", "program": "our DFT code", "known_error": "In our tests on 61 crystals, our DFT code and VASP agreed within 0.05 eV on a centre and 1 point on a share nine times in ten, but another choice of orbitals often changes a share by 10 to 60% of itself, and typically moves a centre by 0.1 eV, or by 0.3 for an early metal's d and 0.7 for a metal's p."}, "notes": ["Our DFT code projects the states on free atoms' orbitals, made orthogonal by Löwdin's method, and our own script averages over energy, so counts and shares are approximate.", "A shell's centre is the mean energy of the middle 80% of its filled states, over all its element's atoms, and its marks are the means around their 10% and 90% points. Its count includes its share of the bonds, so a formally empty shell has one too.", "Energies are from the Fermi level, and states are counted down to −12 eV, or −17 for Zr 4d. A shell may have gaps between its marks, so its centre is a mean and needn't be a level. Weight in a distant band can pull a mark far out, and the centre too.", "Densities of states are of both spins, and are converged to about 5%, except beside narrow peaks and in dips. Those at the Fermi level are averaged over about 0.1 eV, so beside a steep edge they take in its tail.", "The rest of the states lies in shells that aren't named, such as most elements' outer s, or in no orbital, as between the atoms. Most metals' empty p shells aren't projected on, so their neighbours' counts and shares take in part of that weight."], "structure": {"cell": {"a": 4.173, "b": 3.319, "c": 10.053}, "sites": [["Zr", "2a", 0, 0, 0], ["Zr", "2b", 0.5, 0, 0.2811], ["Ni", "2a", 0, 0, 0.7302], ["Rh", "2b", 0.5, 0, 0.553]], "relaxed_in": "r²SCAN", "starting_structure": "a guess, made by putting other elements into another crystal's structure, and relaxing or resizing it with learned potentials"}, "values": {"filled_shells": {"Zr 4d": {"electrons_per_atom": 3.0, "centre_eV": -2.34, "lower_mark_eV": -4.3, "upper_mark_eV": -0.3}, "Ni 3d": {"electrons_per_atom": 8.8, "centre_eV": -2.11, "lower_mark_eV": -3.3, "upper_mark_eV": -1.3}, "Rh 4d": {"electrons_per_atom": 8.3, "centre_eV": -3.11, "lower_mark_eV": -4.3, "upper_mark_eV": -1.5}}, "states_at_the_fermi_level_per_eV_per_atom": 0.76, "mean_states_per_eV_per_atom_in_ranges_from_the_fermi_level": {"−1.5 to 0 eV": 0.74, "−0.3 to 0 eV": 0.82, "0 to 0.3 eV": 0.61, "0 to 1.5 eV": 0.83}, "shares_at_the_fermi_level_percent": {"Zr 4d": 63, "Ni 3d": 10, "Rh 4d": 7, "the rest": 20}, "states_at_the_fermi_level_per_eV_per_atom_of_its_element": {"Zr 4d": 0.95, "Ni 3d": 0.31, "Rh 4d": 0.22}}, "ground_state": {"method": "r²SCAN", "program": "our DFT code", "energy_above_hull_meV_per_atom": 18, "magnetic_order": "none"}, "notes_on_the_results": {"notes": ["Within 1.5 eV of the Fermi level the density of states, per eV and atom and averaged over about 0.1 eV, is highest (1.72) at the lower end of that range. Within 1.5 eV of the Fermi level it is lowest (0.43) at −1.00 eV."]}, "run_times": {"this_property": ["Our DFT code, r²SCAN single point with density of states (4 atoms, 1,089 k-points, 7,056-point k-mesh for the density of states): 24 s on 16 vCPUs (AMD EPYC)."]}}